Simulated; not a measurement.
{"step": "CH2CHCHCH2O* → CH2CHCHCHO* + H*", "face": "Ir(211)", "method": "r²SCAN+rVV10 single points in two plane-wave PAW programs, our DFT code and VASP 6.6.1 (at 600 eV, mostly on its GW or hard potentials, with real-space projectors and from a rough start in RPBE), on a saddle and the minima on its two sides, as rev-vdW-DF2 made them from a learned potential's path. They share the slab of 72 atoms, the k-mesh and the smearing. Both values are without spin, so that they can be compared. rev-vdW-DF2 found no moment at the saddle, though r²SCAN may have a lower, magnetic state. The minima needn't be the lowest states of the reactants and products, and a star marks what is adsorbed. This tests the programs, and says nothing of the functional's own error.", "bonded": {"before": "C to 1 Ir (×3); O to 1 Ir", "top": "C to 1 Ir (×3); H to 1 Ir; O to 1 Ir", "after": "C to 1 Ir (×3); H to 1 Ir; O to 1 Ir"}, "top_above_the_minimum_before_it_eV": {"our DFT code": 0.552, "VASP": 0.551, "difference": "0.001 eV, 0.2% of their mean size"}, "top_above_the_minimum_after_it_eV": {"our DFT code": 0.666, "VASP": 0.663, "difference": "0.003 eV, 0.5% of their mean size"}, "run_times": ["r²SCAN+rVV10 single point on a slab in our DFT code, with a search for lower electronic states, 3 runs (83 atoms): 221 to 430 s each on 16 vCPUs (AMD EPYC)."]}